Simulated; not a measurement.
{"title": "Ordered monolayers of R–SH (R = dodecyl) on bare Al(111)", "method": "Plane-wave PAW DFT in VASP 6.6.1, at 0 K with no vibrations. rev-vdW-DF2 relaxed the structures, and r²SCAN+rVV10, optB88-vdW and BEEF-vdW are single points on those. The three vdW-DFs use VASP's recommended PAW datasets at 500 eV, and r²SCAN+rVV10 harder ones at 600 eV. The single points have real-space projectors, a dipole correction and on a metal a finer mesh of k-points than the relaxations. Smearing is Gaussian, of 0.15 eV on a metal and otherwise 0.03, and energies are extrapolated to none. At each density, rigid molecules with extended chains were packed from random starts, the learned potential PET-MAD-S with D3 relaxed and varied the best of those, and DFT relaxed the lowest few. The free molecule is the lowest of up to four conformers, with its chain extended.", "known_errors": "This kind of calculation missed our marks against measured monolayers, each of which was compared at its measured density, or else at the one with the lowest energy per molecule. For 33 layers the change of work function was off by 0.5 to 0.6 eV (69 to 87%, by the functional), mostly too negative, which is about as poor as guessing one value. Only 8 of those were measured from a clean face, and there rev-vdW-DF2 was off by 0.4 eV (56%). The tilts of 22 were off by 23° (109%), mostly too large. The thicknesses of 13 were off by 18%, and the densities of 18 by 19%, both mostly too small. The energies are unchecked. A second, harder search of 55 random layers found a packing over 0.1 eV lower for 3 of them, by up to 0.3 eV (16%). It moved their changes of work function, which depend strongly on the packing, by about 0.14 eV (12%) on average, and by up to 1.6 eV. Finer k-points moved 16 layers' energies by at most 0.02 eV (0.3% on average). The layer is a perfect crystal with at most three molecules in its cell, on a flat face. So small a cell can space the heads unevenly, which overstates a layer's crowding. A real layer has disordered chains, domains and pinholes, and may rebuild the face, as thiolates do on Cu, Ag and Au by binding adatoms. The search started from the stated form of the head, with acidic protons free to move, so another form may be lower. No barrier to forming the layer, or to its falling apart, was calculated. The energies leave out the entropy that a gas loses on binding, and any solvent, so they don't by themselves say which density forms. ", "face": {"name": "bare Al(111)", "made": "The slab was cut from the bulk crystal, with 4 atomic layers. The lowest 2 are held at the bulk's places. It keeps the lattice constants of r²SCAN+rVV10, and was relaxed again in each layer's own cell.", "known_error": "This slab is thin: in single points with six more planes, three layers bound 0.05 to 0.14 eV (3 to 4%) more weakly, and their changes of work function were up to 0.1 eV (8%) more negative."}, "molecule": {"formula": "C₁₂H₂₆S", "smiles": "SCCCCCCCCCCCC", "R": "dodecyl"}, "equation": "R–SH → RS* + ½ H₂", "notation": "* marks what is on the face, and a negative energy is downhill from the clean face and the gas. A tilt is from the face's normal, and the thickness runs from the clean face's highest atom to each molecule's highest, both other than H, and is averaged over the cell's molecules. The change of work function is that of the vacuum level over the face, against that under the slab.", "layers": [{"molecules_per_nm²": 4.84, "area_per_molecule_Å²": 20.7, "molecules_in_the_cell": 1, "k_points": "10×10", "energy_of_the_equation_per_molecule_eV": {"rev-vdW-DF2": -2.08, "r²SCAN+rVV10": -2.02, "optB88-vdW": -2.53, "BEEF-vdW": -1.6}, "energy_per_area_in_rev-vdW-DF2_eV_per_nm²": -10.1, "change_of_work_function_eV": {"rev-vdW-DF2": -0.85, "r²SCAN+rVV10": -0.94, "optB88-vdW": -0.79, "BEEF-vdW": -0.77}, "work_function_of_the_clean_slab_eV": {"rev-vdW-DF2": 4.32, "r²SCAN+rVV10": 4.21, "optB88-vdW": 4.26, "BEEF-vdW": 4.32}, "tilt_of_each_tail_degrees": [35], "thickness_Å": 14.9, "gauche_bonds_within_the_cell's_tails": 0, "each_molecule's_bonds_to_the_face_Å": ["S–Al 2.45, S–Al 2.45"], "packings_relaxed_with_the_potential": 52, "DFT's_other_packings_above_it_eV_per_molecule": [0.0, 0.01]}, {"molecules_per_nm²": 4.15, "area_per_molecule_Å²": 24.1, "molecules_in_the_cell": 2, "k_points": "4×9", "energy_of_the_equation_per_molecule_eV": {"rev-vdW-DF2": -2.17, "r²SCAN+rVV10": -2.09, "optB88-vdW": -2.59, "BEEF-vdW": -1.83}, "energy_per_area_in_rev-vdW-DF2_eV_per_nm²": -9.0, "change_of_work_function_eV": {"rev-vdW-DF2": -0.83, "r²SCAN+rVV10": -0.91, "optB88-vdW": -0.77, "BEEF-vdW": -0.76}, "work_function_of_the_clean_slab_eV": {"rev-vdW-DF2": 4.23, "r²SCAN+rVV10": 4.15, "optB88-vdW": 4.21, "BEEF-vdW": 4.27}, "tilt_of_each_tail_degrees": [42, 42], "thickness_Å": 13.6, "gauche_bonds_within_the_cell's_tails": 0, "each_molecule's_bonds_to_the_face_Å": ["S–Al 2.44, S–Al 2.44", "S–Al 2.43, S–Al 2.53"], "packings_relaxed_with_the_potential": 80, "DFT's_other_packings_above_it_eV_per_molecule": [0.16, 0.22]}, {"molecules_per_nm²": 3.63, "area_per_molecule_Å²": 27.6, "molecules_in_the_cell": 1, "k_points": "8×8", "energy_of_the_equation_per_molecule_eV": {"rev-vdW-DF2": -2.17, "r²SCAN+rVV10": -2.11, "optB88-vdW": -2.58, "BEEF-vdW": -1.88}, "energy_per_area_in_rev-vdW-DF2_eV_per_nm²": -7.9, "change_of_work_function_eV": {"rev-vdW-DF2": -0.85, "r²SCAN+rVV10": -0.93, "optB88-vdW": -0.8, "BEEF-vdW": -0.78}, "work_function_of_the_clean_slab_eV": {"rev-vdW-DF2": 4.27, "r²SCAN+rVV10": 4.17, "optB88-vdW": 4.23, "BEEF-vdW": 4.28}, "tilt_of_each_tail_degrees": [49], "thickness_Å": 12.3, "gauche_bonds_within_the_cell's_tails": 0, "each_molecule's_bonds_to_the_face_Å": ["S–Al 2.44, S–Al 2.45"], "packings_relaxed_with_the_potential": 61, "DFT's_other_packings_above_it_eV_per_molecule": [0.02]}], "between_the_densities": {"molecules_per_nm²_with_the_lowest_energy_per_molecule": {"rev-vdW-DF2": 3.63, "r²SCAN+rVV10": 3.63, "optB88-vdW": 4.15, "BEEF-vdW": 3.63}, "one_density_is_within_0.05_eV_of_the_lowest_in_every_method": true, "energy_of_each_added_molecule_eV": {"from 3.63 to 4.15 per nm²": {"rev-vdW-DF2": -2.1, "r²SCAN+rVV10": -1.9, "optB88-vdW": -2.7, "BEEF-vdW": -1.5}, "from 4.15 to 4.84 per nm²": {"rev-vdW-DF2": -1.6, "r²SCAN+rVV10": -1.6, "optB88-vdW": -2.1, "BEEF-vdW": -0.3}}, "note": "An added molecule's energy is a small difference between two layers, which magnifies their errors several times."}, "structure_of_one_layer": {"molecules_per_nm²": 4.84, "cell_Å": [[-4.23, -2.442, 0.0], [0.0, -4.885, 0.0], [0.0, 0.0, 42.0]], "atoms_Å": ["Al -2.82 -3.26 1.00 held", "Al -1.41 -4.07 3.30 held", "Al 0.04 0.02 5.91", "Al -2.99 -3.40 8.32", "Al -1.41 -0.81 1.00 held", "Al 0.00 -1.63 3.30 held", "Al -2.84 -4.87 5.66", "Al -1.59 -0.93 7.90", "Al 0.00 -3.26 1.00 held", "Al -2.82 -1.63 3.30 held", "Al -1.40 -2.48 5.66", "Al -0.19 -3.33 8.32", "S 0.67 -4.50 10.30", "C -0.77 -5.12 11.28", "C -0.87 -4.42 12.62", "C -2.16 -4.80 13.36", "C -2.30 -4.13 14.72", "C -3.60 -4.48 15.43", "C -3.75 -3.81 16.80", "C -5.05 -4.17 17.51", "C -5.20 -3.52 18.88", "C -6.50 -3.89 19.59", "C -6.65 -3.25 20.97", "C -7.94 -3.65 21.68", "C -8.08 -3.03 23.07", "H -0.66 -6.21 11.39", "H -1.68 -4.94 10.68", "H -0.86 -3.32 12.46", "H 0.01 -4.65 13.25", "H -3.03 -4.53 12.72", "H -2.20 -5.90 13.48", "H -1.44 -4.41 15.36", "H -2.23 -3.03 14.60", "H -4.46 -4.19 14.79", "H -3.67 -5.58 15.55", "H -3.68 -2.71 16.69", "H -2.89 -4.10 17.44", "H -5.12 -5.27 17.62", "H -5.91 -3.88 16.87", "H -4.34 -3.80 19.52", "H -5.14 -2.42 18.78", "H -6.56 -4.99 19.68", "H -7.36 -3.59 18.96", "H -6.60 -2.15 20.88", "H -5.78 -3.54 21.60", "H -7.99 -4.75 21.76", "H -8.80 -3.35 21.06", "H -8.06 -1.92 23.02", "H -7.24 -3.34 23.73", "H -9.02 -3.33 23.56"]}, "run_times": ["rev-vdW-DF2 relaxation of a molecule in VASP, with the learned potential PET-MAD-S choosing the steps, 2 runs (39 atoms): 254 to 431 s each on 32 vCPUs (AMD EPYC).", "single points of a molecule in VASP, in rev-vdW-DF2, optB88-vdW, BEEF-vdW (39 atoms): 370 s on 32 vCPUs (AMD EPYC).", "single points of a molecule in VASP, in r²SCAN+rVV10 (39 atoms): 375 s on 32 vCPUs (AMD EPYC).", "rev-vdW-DF2 relaxation of a molecule in VASP, with the learned potential PET-MAD-S choosing the steps (2 atoms): 160 s on 8 vCPUs (AMD EPYC).", "single points of a molecule in VASP, in rev-vdW-DF2, optB88-vdW, BEEF-vdW (2 atoms): 206 s on 8 vCPUs (AMD EPYC).", "single points of a molecule in VASP, in r²SCAN+rVV10 (2 atoms): 183 s on 8 vCPUs (AMD EPYC).", "search over packings with the learned potential PET-MAD-S and D3, 2 runs (50 to 54 atoms): 141 to 221 s each on 16 vCPUs (AMD EPYC, Intel Xeon).", "rev-vdW-DF2 relaxation in VASP, with the learned potential PET-MAD-S choosing the steps, 10 runs (12 to 50 atoms): 495 to 1,609 s each on 16 vCPUs (AMD EPYC).", "single points in VASP, in rev-vdW-DF2, optB88-vdW, BEEF-vdW, 5 runs (12 to 50 atoms): 534 to 1,488 s each on 16 vCPUs (AMD EPYC).", "single points in VASP, in r²SCAN+rVV10, 6 runs (12 to 104 atoms): 706 to 1,921 s each on 32 vCPUs (AMD EPYC, Intel Xeon).", "single points in VASP, in rev-vdW-DF2, with spin (50 atoms): 609 s on 16 vCPUs (AMD EPYC).", "search over packings with the learned potential PET-MAD-S and D3 (104 atoms): 336 s on 32 vCPUs (AMD EPYC).", "rev-vdW-DF2 relaxation in VASP, with the learned potential PET-MAD-S choosing the steps, 6 runs (54 to 104 atoms): 557 to 4,973 s each on 32 vCPUs (AMD EPYC, Intel Xeon).", "single points in VASP, in rev-vdW-DF2, optB88-vdW, BEEF-vdW, 3 runs (54 to 104 atoms): 658 to 1,392 s each on 32 vCPUs (AMD EPYC).", "single points in VASP, in rev-vdW-DF2, with spin, 2 runs (54 to 104 atoms): 605 to 1,037 s each on 32 vCPUs (AMD EPYC, Intel Xeon)."]}